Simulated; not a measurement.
{"material": "R-3m AgScO₂(0001) on F-43m ZnSe(110)", "family": "junctions of semiconductors and insulators", "design": {"substrate": "ZnSe", "film": "AgScO2", "fit": 1}, "method": "One abrupt interface between two stoichiometric slabs in vacuum, at 0 K, with the film strained to the substrate. Indices are on the axes of each space group's standard setting. Each crystal was relaxed beforehand in r²SCAN+rVV10 in VASP. The learned potential PET-MAD ranked its faces and endings, and with D3 chose the arrangement, and but for magnetic metals and some other magnets set the film's thinning and inner displacements and each slab's far face, which DFT holds as they are. r²SCAN+rVV10 in our DFT code (PAW, 480 eV, dipole correction) relaxed up to 6 Å on each side of the interface, and the same atoms of each slab alone, for up to three pairs of endings. The values are those of the pair with the highest work of separation less the cost of its two cuts, which is the potential's less what the bare slabs gain in DFT. Band edges are those of the unstrained bulk crystals in HSE06, plus any spin–orbit shift from r²SCAN in VASP, lined up by the atoms' potentials in each slab's middle, and followed to the interface along any field there.", "check_against_measurements": {"summary": "The valence offsets were compared with published measurements on 103 pairs, whatever face was measured, and the conduction offsets on 40, many of them derived from measured gaps. They were 0.91 and 0.93 eV off (root mean square). Half of the valence offsets were within 0.38 eV, but 19 missed by over 1 eV, and the worst by 3.9 eV. Sorted afterwards, those with a face that is said to be made neutral by a partly filled plane, or with a warning of a field, did no better than predicting no change, and those with a gap of over 6 eV were about 1.2 eV off. The work and the dipole are unchecked. About a fifth of the library was added after this comparison: most of its magnets, ordered alloys and semimetals, every crystal of over 24 atoms, and those with Pr, Nd or a noble gas.", "properties": {"valence offset": {"bar": "missed, with a mean error in a change of 0.92 eV, against a bar of 0.35 and 1.76 for predicting no change", "least_change_taken_as_resolved": "0.95 eV"}, "conduction offset": {"bar": "missed, with a mean error in a change of 0.70 eV, against a bar of 0.35 and 1.42 for predicting no change", "least_change_taken_as_resolved": "0.95 eV"}}}, "known_limit": "Our DFT code often warns that a k-mesh, which is shifted off Γ, lacks the crystal's symmetry. For 107 bulk crystals with that warning, the HSE06 gaps were within 0.1 eV of VASP's. Its effect on the slabs is untested.", "warnings": ["Nothing tests how far the two crystals would react in time, or whether this interface could be grown. Other faces, endings or oxygen contents can give very different values."], "caution": "Some of these results are doubtful; see the notes after them.", "substrate": {"formula": "ZnSe", "space_group": "F-43m", "lattice_lengths_A": [5.645, 5.645, 5.645], "face": "(110)", "cells_in_the_ending": 1, "outer_planes_before_relaxing": "ZnSe, ZnSe at 2.0 Å", "on_the_relaxed_bare_face": "each element's outermost atom lies at a depth of 0.0 Å for Se and 0.6 Å for Zn", "hse06_gap_eV": 2.34, "r2scan_rvv10_gap_without_spin_orbit_coupling_eV": 1.87, "spin_orbit_coupling_included": true, "bare_ionisation_energy_eV": 6.18, "bare_electron_affinity_eV": 3.84}, "film": {"formula": "AgScO2", "space_group": "R-3m", "lattice_lengths_A": [3.199, 3.199, 18.572], "face": "(0001)", "cells_in_the_ending": 2, "outer_planes_before_relaxing": "Ag, O₂ at 2.1 Å", "on_the_relaxed_bare_face": "each element's outermost atom lies at a depth of 0.0 Å for Ag, 1.4 Å for O and 2.4 Å for Sc", "note": "The lattice lengths are the unstrained crystal's, and the bare levels the strained film's.", "hse06_gap_eV": 3.52, "r2scan_rvv10_gap_without_spin_orbit_coupling_eV": 2.52, "spin_orbit_coupling_included": true, "bare_ionisation_energy_eV": 4.64, "bare_electron_affinity_eV": 1.12}, "fit": "10 cells of AgScO₂(0001) on 4 of ZnSe(110), with [1-100] along [001], in 90.1 Å² and 200 atoms; the film is strained by +1.9% and −0.2% in the plane and −0.2% along its normal", "values": {"valence_offset_eV": -0.84, "conduction_offset_eV": 0.34, "work_of_separation_J_per_m2": 1.67, "shortest_distance_across_A": 1.87, "interface_dipole_eV": -2.38, "alignment": "straddling (type I), with the lower conduction edge in ZnSe and the higher valence edge in ZnSe"}, "standard_errors": {}, "definitions": {"valence_offset_eV": "The film's valence edge less the substrate's.", "conduction_offset_eV": "The film's conduction edge less the substrate's.", "work_of_separation_J_per_m2": "The energy to part the interface into two relaxed slabs, with the film still strained.", "shortest_distance_across_A": "The shortest distance between an atom of the substrate and one of the film.", "interface_dipole_eV": "How far joining raises the film's levels against the substrate's, from where a common vacuum level puts them."}, "search": ["the learned potential PET-MAD, with D3's dispersion, relaxed 32 placings, and has a work of separation of 1.64 J/m² for this one", "ZnSe ends, before relaxing and in one cell of its face, in ZnSe, ZnSe at 2.0 Å", "AgScO₂(0001) is made neutral by a partly filled outer plane, and ends, before relaxing and in 2 cells of its face, in Ag, O₂ at 2.1 Å"], "other_endings": [], "bonding": "shortest distance across 1.87 Å (O–Zn, the film's atom first); contacts within 1.17 times their covalent radii and 0.7 Å of both atoms' shortest: O–Zn 5.5 per nm² at 1.87–2.13 Å, Ag–Se 11.1 per nm² at 2.57–3.07 Å, Ag–Zn 1.1 per nm² at 3.12 Å", "structure": {"cell_A": [[0.0, 5.645, 0.0], [-15.966, 0.0, 0.0], [0.0, 0.0, 50.4]], "symbols": "Zn Se Zn Se Zn Se Zn Se Zn Se Zn Se Zn Se Zn Se Zn Se Zn Se Zn Se Zn Se Zn Se Zn Se Zn Se Zn Se Zn Se Zn Se Zn Se Zn Se Zn Se Zn Se Zn Se Zn Se Zn Se Zn Se Zn Se Zn Se Zn Se Zn Se Zn Se Zn Se Zn Se Zn Se Zn Se Zn Se Zn Se Zn Se Zn Se Zn Se Ag O O Sc Sc O O Ag Ag O O Sc Sc O O Ag Ag O O Sc Sc O O Ag Ag O O Sc Sc O O Ag Ag O O Sc Sc O O Ag Ag O O Sc Sc O O Ag Ag O O Sc Sc O O Ag Ag O O Sc Sc O O Ag Ag O O Sc Sc O O Ag Ag O O Sc Sc O O Ag Ag O O Sc Sc O O Ag Ag O O Sc Sc O O Ag Ag O O Sc Sc O O Ag Ag O O Sc Sc O O Ag Ag O O Sc Sc O O Ag", "substrate_atoms": 80, "positions_from_the_learned_potential_A": [[-9.98, 3.24, 7.5], [-7.99, 4.36, 6.86], [-11.97, 5.63, 8.93], [-9.98, 1.41, 9.03], [-9.98, 2.83, 11.03], [-11.97, 4.25, 10.99], [-11.97, 0.0, 13.0], [-9.98, 1.41, 13.0], [-9.98, 2.82, 15.0], [-11.97, 4.23, 15.0], [-11.97, 0.0, 16.99], [-9.98, 1.41, 16.99], [-9.98, 2.82, 18.99], [-11.97, 4.23, 18.99], [-11.95, 5.63, 21.02], [-9.96, 1.38, 20.93], [-9.96, 2.83, 22.86], [-11.96, 4.24, 23.06], [-11.96, 1.88, 25.96], [-9.9, 1.49, 24.89], [-5.99, 3.24, 7.5], [-3.99, 4.36, 6.86], [-7.98, 5.63, 8.93], [-5.99, 1.41, 9.03], [-5.99, 2.83, 11.03], [-7.98, 4.25, 10.99], [-7.98, 0.0, 13.0], [-5.99, 1.41, 13.0], [-5.99, 2.82, 15.0], [-7.98, 4.23, 15.0], [-7.98, 0.0, 16.99], [-5.99, 1.41, 16.99], [-5.99, 2.82, 18.99], [-7.98, 4.23, 18.99], [-7.98, 5.62, 21.03], [-5.99, 1.38, 20.93], [-5.98, 2.83, 22.86], [-7.97, 4.22, 23.06], [-7.89, 1.93, 26.36], [-5.97, 1.46, 24.88], [-2.0, 3.24, 7.5], [-0.0, 4.36, 6.86], [-3.99, 5.63, 8.93], [-2.0, 1.41, 9.03], [-1.99, 2.83, 11.03], [-3.99, 4.25, 10.99], [-3.99, 0.0, 13.0], [-2.0, 1.41, 13.0], [-2.0, 2.82, 15.0], [-3.99, 4.23, 15.0], [-3.99, 0.0, 16.99], [-2.0, 1.41, 16.99], [-2.0, 2.82, 18.99], [-3.99, 4.23, 18.99], [-4.01, 5.62, 21.03], [-2.01, 1.37, 20.91], [-1.99, 2.88, 22.79], [-3.99, 4.23, 23.05], [-3.91, 1.92, 25.98], [-1.97, 1.4, 24.72], [-13.97, 3.24, 7.5], [-11.98, 4.36, 6.86], [-15.96, 5.63, 8.93], [-13.97, 1.41, 9.03], [-13.97, 2.83, 11.03], [-15.97, 4.25, 10.99], [0.0, 0.0, 13.0], [-13.97, 1.41, 13.0], [-13.97, 2.82, 15.0], [0.0, 4.23, 15.0], [0.0, 0.0, 16.99], [-13.97, 1.41, 16.99], [-13.97, 2.82, 18.99], [0.0, 4.23, 18.99], [-0.01, 5.64, 21.01], [-13.96, 1.37, 20.92], [-13.96, 2.88, 22.79], [-15.96, 4.27, 23.07], [-0.01, 1.89, 25.91], [-13.96, 1.43, 24.75], [-15.83, 0.23, 43.54], [-15.84, 1.97, 42.08], [-1.47, 4.83, 42.17], [-15.84, 3.84, 41.16], [-1.47, 1.06, 41.03], [-15.83, 0.07, 40.08], [-1.47, 2.95, 40.09], [-1.47, 2.93, 38.03], [-15.84, 0.11, 38.03], [-1.47, 2.94, 35.96], [-15.84, 0.12, 35.96], [-1.47, 4.82, 34.94], [-15.84, 1.99, 34.94], [-1.47, 1.05, 33.92], [-15.84, 3.87, 33.92], [-15.84, 3.88, 31.85], [-1.47, 1.05, 31.85], [-15.85, 3.85, 29.78], [-1.49, 1.04, 29.75], [-15.84, 0.07, 28.77], [-1.5, 2.94, 28.78], [-15.85, 1.98, 27.76], [-1.45, 4.77, 27.71], [-1.07, 4.54, 25.53], [-3.06, 0.23, 43.54], [-3.06, 1.97, 42.08], [-4.66, 4.83, 42.17], [-3.06, 3.84, 41.16], [-4.66, 1.06, 41.03], [-3.06, 0.07, 40.08], [-4.66, 2.95, 40.09], [-4.66, 2.93, 38.03], [-3.06, 0.11, 38.03], [-4.66, 2.94, 35.96], [-3.06, 0.12, 35.96], [-4.66, 4.82, 34.94], [-3.06, 1.99, 34.94], [-4.66, 1.05, 33.92], [-3.06, 3.87, 33.92], [-3.06, 3.88, 31.85], [-4.66, 1.05, 31.85], [-3.08, 3.89, 29.77], [-4.66, 1.06, 29.77], [-3.08, 0.1, 28.73], [-4.72, 2.97, 28.81], [-3.17, 2.01, 27.73], [-4.67, 4.81, 27.7], [-4.58, 4.67, 25.53], [-6.25, 0.23, 43.54], [-6.26, 1.97, 42.08], [-7.85, 4.83, 42.17], [-6.26, 3.84, 41.16], [-7.85, 1.06, 41.03], [-6.26, 0.07, 40.08], [-7.85, 2.95, 40.09], [-7.85, 2.93, 38.03], [-6.26, 0.11, 38.03], [-7.85, 2.94, 35.96], [-6.26, 0.12, 35.96], [-7.85, 4.82, 34.94], [-6.26, 1.99, 34.94], [-7.85, 1.05, 33.92], [-6.26, 3.87, 33.92], [-6.26, 3.88, 31.85], [-7.85, 1.05, 31.85], [-6.23, 3.97, 29.82], [-7.86, 1.03, 29.82], [-6.27, 0.16, 28.73], [-7.85, 2.98, 29.01], [-6.39, 2.06, 27.84], [-7.86, 4.84, 27.73], [-7.89, 4.74, 25.58], [-9.45, 0.23, 43.54], [-9.45, 1.97, 42.08], [-11.05, 4.83, 42.17], [-9.45, 3.84, 41.16], [-11.05, 1.06, 41.03], [-9.45, 0.07, 40.08], [-11.04, 2.95, 40.09], [-11.05, 2.93, 38.03], [-9.45, 0.11, 38.03], [-11.05, 2.94, 35.96], [-9.45, 0.12, 35.96], [-11.05, 4.82, 34.94], [-9.45, 1.99, 34.94], [-11.05, 1.05, 33.92], [-9.45, 3.87, 33.92], [-9.45, 3.88, 31.85], [-11.05, 1.05, 31.85], [-9.48, 3.96, 29.82], [-11.04, 1.07, 29.77], [-9.45, 0.14, 28.73], [-11.0, 2.96, 28.8], [-9.31, 2.05, 27.82], [-11.05, 4.8, 27.71], [-11.11, 4.64, 25.52], [-12.64, 0.23, 43.54], [-12.64, 1.97, 42.08], [-14.24, 4.83, 42.17], [-12.64, 3.84, 41.16], [-14.24, 1.06, 41.03], [-12.64, 0.07, 40.08], [-14.24, 2.95, 40.09], [-14.24, 2.93, 38.03], [-12.64, 0.11, 38.03], [-14.24, 2.94, 35.96], [-12.64, 0.12, 35.96], [-14.24, 4.82, 34.94], [-12.64, 1.99, 34.94], [-14.24, 1.05, 33.92], [-12.64, 3.87, 33.92], [-12.64, 3.88, 31.85], [-14.24, 1.05, 31.85], [-12.63, 3.87, 29.78], [-14.23, 1.04, 29.76], [-12.64, 0.09, 28.75], [-14.22, 2.94, 28.78], [-12.56, 2.0, 27.74], [-14.24, 4.78, 27.74], [-14.07, 4.34, 25.49]], "relaxed_positions_A": [[-9.98, 3.24, 7.5], [-7.99, 4.36, 6.86], [-11.97, 5.63, 8.93], [-9.98, 1.41, 9.03], [-9.98, 2.83, 11.03], [-11.97, 4.25, 10.99], [-11.97, 0.0, 13.0], [-9.98, 1.41, 13.0], [-9.98, 2.82, 15.0], [-11.97, 4.23, 15.0], [-11.97, 0.0, 16.99], [-9.98, 1.41, 16.99], [-9.98, 2.82, 18.99], [-11.97, 4.23, 18.99], [-11.95, 5.62, 21.02], [-9.96, 1.37, 20.93], [-9.96, 2.81, 22.86], [-11.95, 4.22, 23.05], [-11.98, 1.96, 25.95], [-9.91, 1.48, 24.91], [-5.99, 3.24, 7.5], [-3.99, 4.36, 6.86], [-7.98, 5.63, 8.93], [-5.99, 1.41, 9.03], [-5.99, 2.83, 11.03], [-7.98, 4.25, 10.99], [-7.98, 0.0, 13.0], [-5.99, 1.41, 13.0], [-5.99, 2.82, 15.0], [-7.98, 4.23, 15.0], [-7.98, 0.0, 16.99], [-5.99, 1.41, 16.99], [-5.99, 2.82, 18.99], [-7.98, 4.23, 18.99], [-7.98, 5.6, 21.03], [-5.99, 1.37, 20.93], [-5.98, 2.81, 22.86], [-7.97, 4.21, 23.05], [-7.9, 1.98, 26.35], [-5.97, 1.47, 24.91], [-2.0, 3.24, 7.5], [-0.0, 4.36, 6.86], [-3.99, 5.63, 8.93], [-2.0, 1.41, 9.03], [-1.99, 2.83, 11.03], [-3.99, 4.25, 10.99], [-3.99, 0.0, 13.0], [-2.0, 1.41, 13.0], [-2.0, 2.82, 15.0], [-3.99, 4.23, 15.0], [-3.99, 0.0, 16.99], [-2.0, 1.41, 16.99], [-2.0, 2.82, 18.99], [-3.99, 4.23, 18.99], [-4.01, 5.62, 21.03], [-2.01, 1.36, 20.91], [-1.98, 2.87, 22.78], [-3.99, 4.22, 23.04], [-3.88, 1.98, 25.97], [-1.95, 1.4, 24.72], [-13.97, 3.24, 7.5], [-11.98, 4.36, 6.86], [-15.96, 5.63, 8.93], [-13.97, 1.41, 9.03], [-13.97, 2.83, 11.03], [-15.97, 4.25, 10.99], [0.0, 0.0, 13.0], [-13.97, 1.41, 13.0], [-13.97, 2.82, 15.0], [0.0, 4.23, 15.0], [0.0, 0.0, 16.99], [-13.97, 1.41, 16.99], [-13.97, 2.82, 18.99], [0.0, 4.23, 18.99], [-0.01, 5.64, 21.01], [-13.96, 1.36, 20.91], [-13.96, 2.86, 22.78], [-15.96, 4.25, 23.06], [0.0, 1.97, 25.9], [-13.97, 1.42, 24.76], [-15.84, 0.24, 43.55], [-15.84, 1.98, 42.1], [-1.47, 4.83, 42.18], [-15.84, 3.84, 41.18], [-1.47, 1.07, 41.05], [-15.84, 0.07, 40.1], [-1.47, 2.96, 40.11], [-1.47, 2.94, 38.04], [-15.84, 0.12, 38.04], [-1.47, 2.95, 35.98], [-15.84, 0.12, 35.98], [-1.47, 4.82, 34.96], [-15.84, 2.0, 34.96], [-1.47, 1.06, 33.94], [-15.84, 3.88, 33.94], [-15.84, 3.88, 31.87], [-1.47, 1.06, 31.87], [-15.85, 3.86, 29.8], [-1.49, 1.05, 29.77], [-15.84, 0.07, 28.77], [-1.5, 2.94, 28.78], [-15.85, 1.99, 27.77], [-1.46, 4.78, 27.73], [-1.07, 4.55, 25.53], [-3.06, 0.24, 43.55], [-3.07, 1.98, 42.1], [-4.66, 4.83, 42.18], [-3.07, 3.84, 41.18], [-4.66, 1.07, 41.05], [-3.07, 0.07, 40.1], [-4.66, 2.96, 40.11], [-4.66, 2.94, 38.04], [-3.07, 0.12, 38.04], [-4.66, 2.95, 35.98], [-3.07, 0.12, 35.98], [-4.66, 4.82, 34.96], [-3.07, 2.0, 34.96], [-4.66, 1.06, 33.94], [-3.07, 3.88, 33.94], [-3.07, 3.88, 31.87], [-4.66, 1.06, 31.87], [-3.08, 3.89, 29.79], [-4.67, 1.06, 29.79], [-3.08, 0.1, 28.74], [-4.72, 2.96, 28.81], [-3.17, 2.01, 27.74], [-4.67, 4.81, 27.71], [-4.56, 4.68, 25.53], [-6.26, 0.24, 43.55], [-6.26, 1.98, 42.1], [-7.86, 4.83, 42.18], [-6.26, 3.84, 41.18], [-7.86, 1.07, 41.05], [-6.26, 0.07, 40.1], [-7.85, 2.96, 40.11], [-7.86, 2.94, 38.04], [-6.26, 0.12, 38.04], [-7.86, 2.95, 35.98], [-6.26, 0.12, 35.98], [-7.86, 4.82, 34.96], [-6.26, 2.0, 34.96], [-7.86, 1.06, 33.94], [-6.26, 3.88, 33.94], [-6.26, 3.88, 31.87], [-7.86, 1.06, 31.87], [-6.23, 3.97, 29.83], [-7.86, 1.03, 29.84], [-6.27, 0.15, 28.72], [-7.85, 2.98, 29.03], [-6.4, 2.06, 27.85], [-7.86, 4.83, 27.74], [-7.89, 4.73, 25.57], [-9.45, 0.24, 43.55], [-9.45, 1.98, 42.1], [-11.05, 4.83, 42.18], [-9.45, 3.84, 41.18], [-11.05, 1.07, 41.05], [-9.45, 0.07, 40.1], [-11.05, 2.96, 40.11], [-11.05, 2.94, 38.04], [-9.45, 0.12, 38.04], [-11.05, 2.95, 35.98], [-9.45, 0.12, 35.98], [-11.05, 4.82, 34.96], [-9.45, 2.0, 34.96], [-11.05, 1.06, 33.94], [-9.45, 3.88, 33.94], [-9.45, 3.88, 31.87], [-11.05, 1.06, 31.87], [-9.49, 3.96, 29.83], [-11.04, 1.07, 29.79], [-9.45, 0.14, 28.73], [-11.0, 2.96, 28.8], [-9.3, 2.05, 27.84], [-11.05, 4.81, 27.72], [-11.18, 4.67, 25.52], [-12.64, 0.24, 43.55], [-12.65, 1.98, 42.1], [-14.24, 4.83, 42.18], [-12.65, 3.84, 41.18], [-14.24, 1.07, 41.05], [-12.64, 0.07, 40.1], [-14.24, 2.96, 40.11], [-14.24, 2.94, 38.04], [-12.65, 0.12, 38.04], [-14.24, 2.95, 35.98], [-12.65, 0.12, 35.98], [-14.24, 4.82, 34.96], [-12.65, 2.0, 34.96], [-14.24, 1.06, 33.94], [-12.65, 3.88, 33.94], [-12.65, 3.88, 31.87], [-14.24, 1.06, 31.87], [-12.63, 3.88, 29.8], [-14.23, 1.05, 29.78], [-12.64, 0.09, 28.76], [-14.22, 2.94, 28.79], [-12.57, 2.0, 27.75], [-14.24, 4.78, 27.76], [-14.12, 4.35, 25.51]], "largest_force_eV_per_A": 0.074}, "notes_on_the_results": {"warnings": ["Alone, the slab of AgScO₂ has states deep in its gap, as a face that isn't fully reconstructed does. Its bare levels, the dipole and the work may therefore be far from a real surface's, and so may the line-up where the crystals hardly bond.", "The joined cell has rearranged, moving an atom of Zn in ZnSe by 2.4 Å and an atom of Ag in AgScO₂ by 3.6 Å, and another search could end elsewhere.", "Alone, the slab of AgScO₂ has rearranged, moving an atom of Ag by 1.9 Å. Its bare levels are that slab's, and the work is measured against it."]}, "run_times": ["structure search with the learned potential PET-MAD and D3 (200 atoms): 533 s on 16 vCPUs (AMD EPYC).", "r²SCAN+rVV10 potentials and edges of a bulk crystal in our DFT code, 2 runs (2 to 4 atoms): 5 s each on 16 vCPUs (AMD EPYC, Intel Xeon).", "HSE06 band edges of a bulk crystal in our DFT code, 2 runs (2 to 4 atoms): 6 to 9 s each on 16 vCPUs (AMD EPYC).", "r²SCAN+rVV10 relaxation of a slab in our DFT code, 3 runs (80 to 200 atoms): 79 to 904 s each on 16 vCPUs (AMD EPYC).", "r²SCAN+rVV10 single point of a slab in our DFT code, 3 runs (80 to 200 atoms): 67 to 350 s each on 16 vCPUs (AMD EPYC, Intel Xeon)."]}